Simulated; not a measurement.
{"reaction": "MoOCl4 + Si(OSiH3)3 → MoCl4 + Si(O)(OSiH3)3", "site": "Si(OSiH3)3 stands for an E′ centre, which is a threefold Si with an unpaired electron. The surface is silica.", "what": "Abstraction. It breaks Mo–O, and makes Si–O.", "about": "In area-selective deposition, unwanted growth often starts at a few sites or flaws of the surface that should stay bare. This is one first reaction at such a site, of a precursor, a fragment of one, an inhibitor, a co-reactant or a by-product. The second reactant is a small molecule that stands for one site of a surface, and its other groups only cap the bonds that would go on into the solid. It's free in the gas, so it lacks the solid's stiffness, crowding and neighbouring sites, and a cap that bends round and binds can set a value or a trend. Each molecule is taken as a monomer, though some dimerise, as many of Al's do. The entropies and rates are those of two free molecules, so they don't give a chance of sticking to a surface. The reaction was listed by rule, so the same pair may react faster in another way, and its molecules may never have been made. A complex may be held by a cap, and needn't be the lowest. Formulas show which atoms were joined at the start, and no multiple bonds.", "method": {"program": "PySCF 2.15.1, in Gaussian basis sets with density fitting. Elements beyond Kr have scalar-relativistic core potentials, and lighter ones no relativity.", "search": "The learned potential OrbMol-v2 searched each molecule's shapes, conformers and spins. It sought the path from random guesses with the bonds half made, and by drawing the free molecules together, and followed each saddle down on both sides. Isomers of one complex are taken to interconvert freely.", "structures": "The lowest few forms of each molecule and the lowest path's saddles were relaxed in ωB97X-D3(BJ), in def2-TZVP with def2-SVP on C and H. So were that path's intermediates, and the reactants' complex and the deepest one where the potential binds them by over 34 kJ/mol, in one whole spin. That functional also gave the harmonic vibrations (by finite differences), the dipoles, the Mayer bond orders and the Hirshfeld charges, whose free atoms are spherical, spin-restricted Hartree–Fock ones.", "energies": "Single points on those structures in def2-TZVPD, with no counterpoise correction. ωB97M-V is the main method, and each molecule has the spin that is lowest in it. Open shells are unrestricted, and so is a singlet saddle, pair's complex or molecule with a partly filled d shell, where ωB97X-D3(BJ) finds that lower. Those states were tested for stability only in that functional, from which the others start. The d⁰ molecules of Cr, Ru and Os were tested too, unless a doubt says otherwise, but are taken as open shells only where all four functionals prefer that by 8 kJ/mol or more, since exact exchange favours it. Other singlet molecules are restricted and untested. r²SCAN has no exact exchange, and usually puts barriers too low. Spin–orbit coupling is left out, but for the levels of free O, OH and halogen atoms, which are from separate first-order PBE0 runs in our DFT code.", "CCSD(T)": "On restricted Hartree–Fock orbitals with a frozen core, in def2-TZVPP, plus MP2's change on going to def2-QZVPP. It isn't extrapolated to a complete basis. Transition metals' outer s and p shells, and the d shells of Ga to Br and In to I, are correlated in these valence bases with no counterpoise correction, which overbinds their saddles and complexes (by up to 26 kJ/mol, or 39%, in a few tests in MP2).", "thermal_terms": "Ideal gases at 1 bar, of rigid rotors with unscaled harmonic vibrations, each in one conformer. The entropy of modes under about 100 cm⁻¹ is damped by Grimme's formula. All the methods share these terms."}, "known_errors": ["Against measurements on small molecules, ωB97M-V missed three of our five marks. Its reaction enthalpies are off by 7 kJ/mol on average (8%) in 27 cases with no transition metal, which passed, and by 20 (24%) in 14 with one, which missed. Its 16 rates of abstraction are off threefold on average, which passed. Its 12 other rates are off twentyfold, and their changes between like cases by 106%, which missed. The worst are its only two of transition metals: Ti(NMe2)4 with NH3 is ten million times too slow, for no known reason, and Fe(CO)4 with H2, which changes spin, 20,000 times too fast. Its 20 activation energies are off by 7 kJ/mol (42%), which missed. In that order CCSD(T), which lacks that Ti case, is off by 6%, 16%, elevenfold, eightfold and 21%. Four more cases have no calculated rate. Nearly all the rates are of silanes and germanes, and none is of Mo, W, Ru, Rh or Ir, nor of an exchange between centres, a silylation, an addition to an oxo or a transfer of O.", "In 47 random cases with a rate, most of them small, a separate search from other random starts gave one over ten times higher in 1 (2%), by 300,000 times, and over ten times lower in 2.", "DFT refines only the potential's lowest saddle for a stage, unless that fails. ", "No site's model was checked against a measurement on a surface. So a small difference between two sites may be chance."], "molecules": {"MoOCl4": {"spin": "singlet", "reacting_bonds": ["Mo–O 1.63 Å, order 2.14"], "charges_e": ["Mo +0.82"], "dipole_D": 0.01, "symmetry_number": 4}, "Si(OSiH3)3": {"spin": "doublet", "dipole_D": 0.33, "symmetry_number": 3}, "MoCl4": {"spin": "triplet", "other_spins_over_it_kJ_mol": {"singlet, as one determinant that mixes spins (⟨S²⟩ is 1.00 in ωB97M-V), so the pure spin's gap can be twice this": {"ωB97M-V": 33.9, "PW6B95-D3(BJ)": 32.3, "PBE0-D3(BJ)": 35.2, "r²SCAN-D4": 42.2}}, "charges_e": ["Mo +0.61"], "dipole_D": 0.01, "symmetry_number": 12}, "Si(O)(OSiH3)3": {"spin": "doublet", "reacting_bonds": ["Si–O 1.67 Å, order 1.19"], "charges_e": ["Si +0.61"], "dipole_D": 1.33, "symmetry_number": 1}}, "reaction_enthalpy_at_298_K_kJ_mol": {"ωB97M-V": -83.7, "PW6B95-D3(BJ)": -54.5, "PBE0-D3(BJ)": -47.9, "r²SCAN-D4": -3.8, "CCSD(T)": -27.4, "range": "79.9 kJ/mol, 184% of their mean size", "signs": "agree"}, "of_which_zero_point_kJ_mol": -1.0, "reaction_entropy_at_298_K_J_mol_K": 24.2, "ωB97M-V_reaction_free_energy_at_1_bar_kJ_mol": {"100 °C": -92.2, "200 °C": -93.9, "300 °C": -95.5, "400 °C": -97.0}, "paths": [{"whole_spin": "doublet", "tries": 336, "path": "None was found, which doesn't show that the reaction is slow.", "lowest_complexes_found": [{"what": "an intermediate with both the old and the new bonds", "enthalpy_over_the_free_reactants_at_298_K_kJ_mol": {"ωB97M-V": -373.4, "PW6B95-D3(BJ)": -355.0, "PBE0-D3(BJ)": -341.0, "r²SCAN-D4": -306.4, "range": "67.0 kJ/mol, 19% of their mean size", "signs": "agree"}, "entropy_at_298_K_J_mol_K": -202.8, "parting": ["Mo–O 1.76 Å, order 1.16"], "forming": ["Si–O 1.70 Å, order 0.88"], "charge_on_the_first_reactants_atoms_e": -0.19, "spin_on_them": 1.0}]}], "doubts": ["Some of these results are doubtful; see the notes after them."], "notes_on_the_results": {"doubts": ["The pair has a bound form at -373 kJ/mol in ωB97M-V, far under both the free reactants and the products. Unless only a cap holds that, the molecule may stay on the site instead, or react in another way.", "At 100 °C and 1 bar a complex's free energy in ωB97M-V is 205 kJ/mol under both the free reactants' and the products'. So once collisions have cooled it the pair can be held there."]}, "run_times": ["search over shapes, conformers and spins, with the learned potential OrbMol-v2, 4 runs (5 to 17 atoms): 18 to 60 s each on 4 vCPUs (AMD EPYC, Intel Xeon).", "ωB97X-D3(BJ) relaxations and vibrations, and single points in four functionals, in PySCF, 2 runs (6 to 16 atoms): 326 to 1,794 s each on 8 vCPUs (AMD EPYC).", "ωB97X-D3(BJ) relaxations and vibrations, and single points in four functionals, in PySCF, 2 runs (5 to 17 atoms): 1,090 to 2,027 s each on 16 vCPUs (AMD EPYC, Intel Xeon).", "search for a reaction's path, with the learned potential OrbMol-v2, 2 runs (22 atoms): 471 to 1,060 s each on 16 vCPUs (AMD EPYC).", "ωB97X-D3(BJ) relaxation of a complex, its vibrations, and single points in four functionals, in PySCF (22 atoms): 8,894 s on 32 vCPUs (AMD EPYC).", "CCSD(T) in a triple-zeta basis, and MP2 in that and a quadruple-zeta one, in PySCF (6 atoms): 504 s on 8 vCPUs (AMD EPYC).", "CCSD(T) in a triple-zeta basis, and MP2 in that and a quadruple-zeta one, in PySCF, 2 runs (16 to 17 atoms): 6,995 to 15,304 s each on 32 vCPUs (AMD EPYC).", "CCSD(T) in a triple-zeta basis, and MP2 in that and a quadruple-zeta one, in PySCF (5 atoms): 1,144 s on 16 vCPUs (Intel Xeon)."]}